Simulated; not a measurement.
{"material": "amorphous Si₅₉Al₃₆Ti₅ oxide", "family": "silicate, aluminate and oxynitride glasses", "design": {"Al": 36, "Mg": 0, "Sr": 0, "La": 0, "Y": 0, "Sc": 0, "Ta": 0, "Ti": 5, "nitrogen": 0}, "nominal_atomic_percent": {"Si": 20.92, "Al": 12.77, "Ti": 1.77, "O": 64.54}, "method": "One small cell of this glass, which a learned potential quenched from the melt. r²SCAN in the DFT code relaxed the atoms without spin, in a cell whose volume the potential had set, and HSE06 was run on the result. A gap lies between a cell's highest filled and lowest empty levels at Γ, so tail and defect states count. The formation energy is from the elements' crystals and O₂ and N₂ molecules, with no correction. The quench is many orders of magnitude faster than any real melt's, and the glass has no hydrogen or pores, so a deposited film may be denser or lighter. This composition may crystallise or unmix when it is really melted.", "check_against_measurements": "None of these values has been checked against measurements.", "atoms_in_the_cell": {"Al": 10, "O": 51, "Si": 17, "Ti": 1}, "shows_crystalline_order": false, "formation_energy_ev_per_atom": -2.93, "r2scan_gap_ev": 3.927, "hse06_gap_ev": 5.291, "relaxation": {"converged": true, "steps": 17, "energy_change_ev": -0.29, "largest_force_left_ev_per_angstrom": 0.02}, "structure_from_the_learned_potential": {"cubic_cell_side_angstrom": 10.39, "positions_angstrom": {"Al": [[6.59, 1.157, 5.455], [1.524, 5.257, 2.533], [7.636, 9.746, 10.269], [6.539, 4.676, 4.474], [9.995, 7.989, 8.333], [4.228, 0.144, 0.238], [1.543, 5.462, 9.782], [8.567, 6.83, 10.375], [4.737, 4.829, 2.534], [5.512, 7.676, 3.797]], "O": [[8.701, 8.491, 9.538], [8.847, 3.629, 7.74], [3.286, 0.609, 1.619], [5.481, 5.107, 8.53], [3.111, 9.385, 9.922], [5.713, 3.482, 3.292], [3.109, 4.793, 2.88], [6.737, 1.192, 3.77], [5.961, 4.389, 6.048], [4.594, 8.06, 5.223], [7.898, 1.503, 6.428], [9.201, 6.308, 8.638], [5.286, 4.886, 0.897], [7.1, 7.526, 1.032], [1.146, 4.392, 0.898], [9.393, 7.713, 1.753], [1.445, 1.557, 10.38], [0.136, 8.441, 3.911], [9.971, 8.093, 6.596], [0.959, 9.634, 1.682], [7.896, 3.021, 2.064], [9.872, 2.951, 5.402], [0.921, 9.449, 8.389], [7.019, 3.311, 9.983], [8.508, 5.257, 0.631], [3.908, 3.408, 7.285], [4.855, 1.452, 9.413], [0.355, 4.851, 3.713], [8.032, 9.881, 1.58], [1.081, 10.02, 5.804], [3.215, 8.257, 7.595], [10.256, 1.345, 7.485], [3.822, 5.926, 6.566], [1.416, 6.939, 1.985], [4.89, 7.116, 10.037], [0.742, 4.617, 8.541], [9.575, 2.882, 0.18], [5.138, 0.965, 6.33], [7.197, 8.239, 3.617], [10.0, 5.407, 6.232], [3.188, 5.191, 9.716], [5.738, 9.482, 0.159], [1.263, 7.271, 9.3], [8.215, 4.755, 4.394], [4.789, 8.092, 2.236], [2.501, 0.941, 7.579], [5.894, 1.609, 1.246], [1.983, 7.524, 5.473], [5.648, 5.929, 3.629], [7.424, 0.829, 9.46], [0.892, 1.965, 2.23]], "Si": [[5.489, 7.995, 0.82], [6.58, 2.255, 2.593], [3.45, 7.453, 6.174], [8.249, 3.693, 0.614], [1.058, 0.315, 7.269], [9.202, 2.354, 6.763], [1.691, 0.708, 1.452], [7.968, 8.444, 2.253], [0.656, 2.788, 0.797], [4.721, 5.49, 9.919], [4.81, 4.757, 7.089], [9.718, 4.508, 4.872], [0.653, 8.47, 5.452], [9.78, 4.972, 7.778], [2.286, 8.542, 8.88], [0.514, 8.203, 2.349], [6.368, 1.86, 10.053]], "Ti": [[4.119, 1.68, 7.599]]}}, "structure_relaxed_by_dft": {"cubic_cell_side_angstrom": 10.39, "positions_angstrom": {"Al": [[6.287, 1.95, 5.674], [1.513, 5.223, 2.571], [7.693, 9.756, 10.274], [6.495, 4.697, 4.428], [10.01, 7.943, 8.307], [4.238, 0.081, 0.254], [1.613, 5.472, 9.829], [8.595, 6.821, 10.382], [4.723, 4.981, 2.468], [5.479, 7.744, 3.736]], "O": [[8.741, 8.488, 9.527], [8.943, 3.615, 7.836], [3.295, 0.511, 1.635], [5.543, 4.995, 8.401], [3.151, 9.363, 9.827], [5.709, 3.638, 3.151], [3.119, 4.852, 2.895], [6.622, 1.509, 4.027], [5.808, 3.89, 5.897], [4.534, 8.152, 5.134], [7.672, 1.725, 6.605], [9.245, 6.278, 8.664], [5.311, 5.05, 0.835], [7.154, 7.537, 0.995], [1.234, 4.343, 0.907], [9.396, 7.691, 1.752], [1.486, 1.524, 0.002], [0.163, 8.369, 3.889], [10.006, 8.01, 6.569], [0.966, 9.599, 1.668], [7.95, 3.022, 2.133], [9.786, 2.918, 5.434], [0.918, 9.4, 8.339], [7.027, 3.301, 10.074], [8.545, 5.243, 0.657], [3.713, 3.462, 7.41], [4.838, 1.473, 9.526], [0.278, 4.817, 3.696], [8.103, 9.9, 1.576], [1.13, 9.921, 5.759], [3.209, 8.105, 7.551], [10.086, 1.176, 7.393], [4.056, 5.893, 6.361], [1.411, 6.891, 1.94], [5.154, 7.148, 9.782], [0.831, 4.608, 8.592], [9.609, 2.854, 0.234], [4.964, 1.19, 6.498], [7.167, 8.279, 3.563], [10.098, 5.34, 6.271], [3.27, 5.365, 9.63], [5.772, 9.485, 0.19], [1.272, 7.268, 9.314], [8.16, 4.805, 4.572], [4.775, 7.92, 2.095], [2.34, 0.982, 7.567], [5.952, 1.579, 1.348], [1.996, 7.389, 5.416], [5.605, 5.994, 3.707], [7.426, 0.846, 9.501], [0.949, 1.929, 2.241]], "Si": [[5.55, 7.946, 0.713], [6.581, 2.33, 2.667], [3.48, 7.404, 6.085], [8.285, 3.676, 0.673], [0.972, 0.25, 7.194], [9.11, 2.348, 6.805], [1.711, 0.666, 1.458], [7.985, 8.455, 2.229], [0.707, 2.752, 0.812], [4.824, 5.543, 9.779], [4.775, 4.614, 7.013], [9.704, 4.48, 4.919], [0.689, 8.371, 5.426], [9.873, 4.942, 7.824], [2.291, 8.503, 8.819], [0.526, 8.162, 2.321], [6.369, 1.843, 10.151]], "Ti": [[3.926, 1.732, 7.768]]}}, "run_times": ["a learned potential's quench at 7 K/ps in LAMMPS, 4 melts to a run, 4 runs (398 to 403 atoms): 3,906 to 4,817 s each on 4 vCPUs (AMD EPYC).", "a learned potential's quench of 6 small cells in LAMMPS (79 atoms): 207 s on 4 vCPUs (AMD EPYC).", "r²SCAN relaxation, 6 runs (79 atoms): 20 to 67 s each on 16 vCPUs (AMD EPYC, Intel Xeon).", "r²SCAN single point, 6 runs (79 atoms): 6 to 21 s each on 16 vCPUs (AMD EPYC, Intel Xeon).", "HSE06 single point, 6 runs (79 atoms): 14 to 31 s each on 16 vCPUs (AMD EPYC, Intel Xeon)."]}